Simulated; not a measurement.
{"material": "Pnma Cr₃C₂(100) on Fddd Sc₂Te₃(001)", "family": "metals on semiconductors and insulators", "design": {"substrate": "Sc2Te3", "film": "Cr3C2", "fit": 1}, "method": "One abrupt interface between two stoichiometric slabs in vacuum, at 0 K, with the film strained to the substrate. Indices are on the axes of each space group's standard setting. Each crystal was relaxed beforehand in r²SCAN+rVV10 in VASP. The learned potential PET-MAD ranked its faces and endings, and with D3 chose the arrangement, and but for magnetic metals and some other magnets set the film's thinning and inner displacements and each slab's far face, which DFT holds as they are. r²SCAN+rVV10 in our DFT code (PAW, 480 eV, dipole correction) relaxed up to 6 Å on each side of the interface, and the same atoms of each slab alone, for up to three pairs of endings. The values are those of the pair with the highest work of separation less the cost of its two cuts, which is the potential's less what the bare slabs gain in DFT. Band edges are those of the unstrained bulk crystals in HSE06, plus any spin–orbit shift from r²SCAN in VASP, lined up by the atoms' potentials in each slab's middle, and followed to the interface along any field there.", "check_against_measurements": {"summary": "The barriers were compared with published measurements on 249 pairs, whatever face was measured and with a pair's two barriers related by its measured gap, and were 0.45 eV off for electrons and 0.53 for holes (root mean square), with the largest misses on wide gaps. Their differences between two substrates under one metal beat predicting none, though for electrons only narrowly without the gaps of over 5 eV, but those between two metals on one substrate didn't: they were 0.44 eV off against 0.38, though 70% of those measured at 0.2 eV or more had the right sign. The works were compared with those of 62 pairs, mostly from liquid drops on ceramics or glass and then raised by 28% (the median by which the solid metals' calculated surface energies exceed their liquids' measured surface tensions), and were 0.76 J/m² too high on average, most of all on nitrides, SiC and diamond, and their differences were worse than predicting none (1.04 against 0.54 J/m²). The dipole is unchecked. Where two metals' barriers were calculated to differ by 0.65 eV or more, the measured difference was typically a third of that, so a ranking of metals is the calculation's, and may not hold in real contacts. The 25 electron barriers that were calculated at 0.6 eV or less, with 1.5 eV or more for holes, were 0.5 eV too low on average. About a fifth of the library was added after this comparison: most of its magnets, ordered alloys and semimetals, every crystal of over 24 atoms, and those with Pr, Nd or a noble gas. Eleven electron barriers with those metals, seven of them Cr's, were then 0.77 eV off, or 0.43 without Cr on BN, which was 2.2 eV too low. Three more were stopped unfinished.", "properties": {"electron barrier": {"bar": "missed, with an error in a change of substrate of 0.63 eV, against a bar of 0.40 and 1.31 for predicting no change", "least_change_taken_as_resolved": "0.65 eV"}, "hole barrier": {"bar": "missed, with an error in a change of substrate of 0.80 eV, against a bar of 0.40 and 1.71 for predicting no change", "least_change_taken_as_resolved": "0.8 eV"}}, "failed": {"a barrier's change between two metals on one substrate": "an error of 0.44 eV, against a bar of 0.40 and 0.38 for predicting no change", "work of separation": "an error in a change of 1.04 J/m², against a bar of 0.45 and 0.54 for predicting no change"}}, "known_limit": "Against measurements of liquid metals on crystals with a gap, this method's works of separation did worse than predicting no change. They are those of ideal, clean faces, and can be many times the measured ones, above all on diamond, SiC and nitrides.", "warnings": ["Cr₃C₂ is taken to have no magnetic order, and so has no spin here, whether or not r²SCAN would give it a moment.", "Nothing tests how far the two crystals would react in time, or whether this interface could be grown. Other faces, endings or oxygen contents can give very different values."], "caution": "Some of these results are doubtful; see the notes after them.", "substrate": {"formula": "Sc2Te3", "space_group": "Fddd", "lattice_lengths_A": [8.261, 11.688, 24.725], "face": "(001)", "cells_in_the_ending": 1, "outer_planes_before_relaxing": "ScTe₂, Sc₂Te₂ at 2.1 Å", "on_the_relaxed_bare_face": "each element's outermost atom lies at a depth of 0.0 Å for Te and 0.5 Å for Sc", "hse06_gap_eV": 0.33, "r2scan_rvv10_gap_without_spin_orbit_coupling_eV": 0.25, "spin_orbit_coupling_included": true, "bare_ionisation_energy_eV": 4.74, "bare_electron_affinity_eV": 4.41}, "film": {"formula": "Cr3C2", "space_group": "Pnma", "lattice_lengths_A": [5.432, 2.79, 11.383], "face": "(100)", "cells_in_the_ending": 1, "outer_planes_before_relaxing": "Cr, CrC at 0.6 Å, CrC at 1.1 Å, CrC at 1.5 Å (the cut goes through a plane of Cr₂, and leaves it partly filled, with Cr)", "on_the_relaxed_bare_face": "each element's outermost atom lies at a depth of 0.0 Å for Cr and 0.5 Å for C", "note": "The lattice lengths are the unstrained crystal's, and the bare levels the strained film's.", "bare_work_function_eV": 4.11}, "fit": "3 cells of Cr₃C₂(100) on 2 of Sc₂Te₃(001), with [010] along [100], in 96.6 Å² and 200 atoms; the film is strained by +2.7% and −1.3% in the plane and −0.6% along its normal", "values": {"electron_barrier_eV": 0.16, "hole_barrier_eV": 0.17, "work_of_separation_J_per_m2": 1.66, "shortest_distance_across_A": 2.27, "interface_dipole_eV": -0.47}, "standard_errors": {"work_of_separation_J_per_m2": 0.05, "electron_barrier_eV": 0.2, "hole_barrier_eV": 0.2, "interface_dipole_eV": 0.28, "shortest_distance_across_A": 0.01}, "definitions": {"electron_barrier_eV": "The substrate's conduction edge less the Fermi level.", "hole_barrier_eV": "The Fermi level less the substrate's valence edge.", "work_of_separation_J_per_m2": "The energy to part the interface into two relaxed slabs, with the film still strained.", "shortest_distance_across_A": "The shortest distance between an atom of the substrate and one of the film.", "interface_dipole_eV": "How far joining raises the film's levels against the substrate's, from where a common vacuum level puts them.", "standard_errors": "Rough allowances for tied endings, a field in a slab, charge in r²SCAN's bands or a semimetal's gap on the k-mesh. They aren't statistical, and leave out the method's own error."}, "search": ["the learned potential PET-MAD, with D3's dispersion, relaxed 30 placings of 3 pairs of endings, and has a work of separation of 1.55 J/m² for this one", "Sc₂Te₃ ends, before relaxing and in one cell of its face, in ScTe₂, Sc₂Te₂ at 2.1 Å", "Cr₃C₂ ends, before relaxing and in one cell of its face, in Cr, CrC at 0.6 Å, CrC at 1.1 Å, CrC at 1.5 Å (the cut goes through a plane of Cr₂, and leaves it partly filled, with Cr)"], "other_endings": ["in the same DFT with Cr₃C₂ ending in Cr₂, CrC at 0.7 Å, CrC at 1.2 Å, CrC at 1.6 Å, which ranks 0.03 J/m² behind: electron barrier 0.18 eV, hole barrier 0.15 eV, dipole −0.09 eV and work of separation 1.75 J/m², with a bare work function of 4.51 eV for Cr₃C₂ and C–Sc nearest across (its joined cell's furthest atom, of Cr, moved 0.36 Å; less sure, for charge in r²SCAN's own bands)", "in the same DFT with Cr₃C₂ ending in CrC, CrC at 0.6 Å, CrC at 1.0 Å, CrC at 1.5 Å, which ranks 0.23 J/m² behind: electron barrier 0.36 eV, hole barrier −0.03 eV, dipole −0.19 eV and work of separation 1.51 J/m², with a bare work function of 4.58 eV for Cr₃C₂ and C–Sc nearest across (its joined cell's furthest atom, of Sc, moved 0.83 Å; less sure, for a negative barrier)", "another pair of endings ties with the first, in this ranking or in the potential's alone, so its values could have come first"], "bonding": "shortest distance across 2.27 Å (C–Sc, the film's atom first); contacts within 1.17 times their covalent radii and 0.7 Å of both atoms' shortest: C–Sc 3.1 per nm² at 2.27–2.45 Å, Cr–Te 10.4 per nm² at 2.55–3.21 Å, Cr–Sc 3.1 per nm² at 2.61–2.93 Å", "structure": {"cell_A": [[-4.768, 6.746, 0.0], [-9.545, -6.746, 0.0], [0.0, 0.0, 48.0]], "symbols": "Te Te Sc Sc Te Te Sc Sc Te Te Te Te Sc Sc Te Te Sc Sc Te Te Te Te Sc Sc Te Te Sc Sc Te Te Te Te Sc Sc Te Te Sc Sc Te Te Te Te Sc Sc Te Te Sc Sc Te Te Te Te Sc Sc Te Te Sc Sc Te Te Te Te Sc Sc Te Te Sc Sc Te Te Te Te Sc Sc Te Te Sc Sc Te Te Cr C Cr Cr C C Cr Cr C Cr Cr C Cr Cr C C Cr Cr C Cr Cr C Cr Cr C C Cr Cr C Cr Cr C Cr Cr C C Cr Cr C Cr Cr C Cr Cr C C Cr Cr C Cr Cr C Cr Cr C C Cr Cr C Cr Cr C Cr Cr C C Cr Cr C Cr Cr C Cr Cr C C Cr Cr C Cr Cr C Cr Cr C C Cr Cr C Cr Cr C Cr Cr C C Cr Cr C Cr Cr C Cr Cr C C Cr Cr C Cr Cr C Cr Cr C C Cr Cr C Cr", "substrate_atoms": 80, "positions_from_the_learned_potential_A": [[-9.68, -1.78, 6.71], [-4.63, 1.78, 6.71], [-11.93, -3.37, 7.26], [-3.58, 0.0, 8.76], [-1.13, 1.58, 8.96], [-13.18, -1.58, 8.97], [-5.96, 3.37, 8.76], [-11.93, -3.37, 10.95], [-4.76, 1.71, 10.88], [-9.55, -1.71, 10.88], [-13.12, -1.69, 12.96], [-1.19, 1.69, 12.96], [-5.96, 3.37, 12.99], [-2.38, 3.37, 15.01], [-9.56, -1.66, 15.02], [-4.75, 1.66, 15.02], [-4.77, 6.75, 15.03], [-5.96, 3.37, 17.05], [-1.19, 1.69, 17.07], [-13.12, -1.69, 17.07], [-4.77, 1.69, 19.14], [-9.54, -1.69, 19.14], [-7.16, 0.0, 19.17], [-8.35, -3.37, 21.19], [-3.56, 5.03, 21.2], [-10.75, -5.03, 21.2], [-10.73, -0.0, 21.21], [-0.0, -0.0, 23.23], [-9.54, -1.69, 23.25], [-4.77, 1.69, 23.25], [-1.28, 1.73, 25.15], [-13.02, -1.78, 25.11], [-10.68, 0.01, 25.36], [-4.75, 6.69, 26.95], [-4.58, 1.47, 27.76], [-9.64, -1.57, 27.66], [-11.92, -3.34, 27.21], [-2.99, -0.29, 30.11], [-4.09, 4.87, 28.99], [-10.5, -5.15, 28.96], [-2.52, -1.78, 6.71], [-11.78, 1.78, 6.71], [-4.77, -3.37, 7.26], [-10.74, 0.0, 8.76], [-8.29, 1.58, 8.96], [-6.03, -1.58, 8.97], [-8.35, -3.37, 8.76], [-4.77, -3.37, 10.95], [-7.15, -5.04, 10.88], [-7.16, 5.04, 10.88], [-5.96, -1.69, 12.96], [-8.35, 1.69, 12.96], [-8.35, -3.37, 12.99], [-4.77, -3.37, 15.01], [-2.4, -1.66, 15.02], [-11.91, 1.66, 15.02], [-7.16, -0.0, 15.03], [-8.35, -3.37, 17.05], [-8.35, 1.69, 17.07], [-5.96, -1.69, 17.07], [-7.16, -5.06, 19.14], [-7.15, 5.06, 19.14], [-0.0, -0.0, 19.17], [-5.96, 3.37, 21.19], [-5.95, -1.71, 21.2], [-8.37, 1.71, 21.2], [-3.58, -0.0, 21.21], [-7.16, 0.0, 23.23], [-2.39, -1.69, 23.25], [-11.93, 1.69, 23.25], [-8.28, 1.66, 25.41], [-6.04, -1.63, 25.42], [-3.63, 0.0, 25.38], [-7.11, 0.07, 27.55], [-7.23, -4.94, 27.22], [-2.41, -1.7, 27.39], [-4.74, -3.35, 27.31], [-11.44, 0.02, 29.45], [-5.87, -1.8, 29.57], [-8.46, 1.85, 29.61], [-4.66, 1.68, 41.29], [-6.21, 0.58, 40.85], [-8.23, 0.84, 40.85], [-10.13, -2.19, 40.33], [-8.5, -1.04, 40.26], [-4.69, 3.35, 40.29], [-6.33, 2.18, 39.7], [-2.75, 3.03, 39.7], [-11.85, -1.72, 39.62], [-9.75, -0.23, 38.96], [-7.18, -0.1, 38.84], [-5.19, 1.3, 38.18], [-4.74, 3.3, 38.16], [-10.72, -2.6, 37.95], [-2.81, 2.98, 37.69], [-8.43, 0.7, 37.45], [-6.76, 1.88, 37.12], [-8.76, -1.22, 36.9], [-10.84, -1.0, 36.79], [-3.22, 4.38, 36.25], [-4.28, 1.95, 36.12], [-6.22, 0.57, 35.55], [-8.29, 0.8, 35.47], [-10.3, -2.31, 35.27], [-8.61, -1.13, 34.92], [-4.68, 3.35, 34.69], [-6.32, 2.19, 34.42], [-2.75, 3.02, 34.24], [-11.83, -1.7, 34.18], [-9.89, -0.33, 33.58], [-7.24, -0.15, 33.46], [-5.28, 1.24, 32.76], [-4.81, 3.29, 32.69], [-10.7, -2.57, 32.68], [-2.9, 2.96, 32.18], [-8.57, 0.57, 32.3], [-6.96, 1.74, 31.91], [-8.78, -1.24, 31.52], [-10.84, -1.03, 31.41], [-12.47, -2.16, 31.15], [-6.25, 3.93, 41.29], [-7.8, 2.83, 40.85], [-9.82, 3.08, 40.85], [-11.72, 0.06, 40.33], [-10.09, 1.21, 40.26], [-6.28, 5.59, 40.29], [-7.92, 4.43, 39.7], [-4.34, 5.28, 39.7], [-13.44, 0.53, 39.62], [-11.34, 2.02, 38.96], [-8.76, 2.15, 38.84], [-6.78, 3.55, 38.18], [-6.33, 5.55, 38.16], [-12.31, -0.36, 37.95], [-4.4, 5.23, 37.69], [-10.02, 2.95, 37.45], [-8.35, 4.13, 37.12], [-10.35, 1.03, 36.9], [-12.43, 1.25, 36.79], [-4.81, 6.63, 36.25], [-5.87, 4.2, 36.12], [-7.81, 2.83, 35.55], [-9.88, 3.06, 35.47], [-11.89, -0.05, 35.25], [-10.21, 1.13, 34.93], [-6.28, 5.59, 34.67], [-7.91, 4.43, 34.38], [-4.34, 5.29, 34.23], [-13.42, 0.54, 34.14], [-11.46, 1.94, 33.58], [-8.84, 2.11, 33.48], [-6.88, 3.48, 32.75], [-6.39, 5.48, 32.64], [-12.29, -0.31, 32.63], [-4.44, 5.25, 32.17], [-10.18, 2.84, 32.24], [-8.51, 3.94, 31.81], [-10.32, 1.03, 31.57], [-12.45, 1.19, 31.29], [-14.07, 0.06, 30.91], [-3.07, -0.57, 41.29], [-4.62, -1.67, 40.85], [-6.65, -1.41, 40.85], [-8.54, -4.44, 40.33], [-6.91, -3.29, 40.26], [-3.1, 1.1, 40.29], [-4.74, -0.07, 39.7], [-1.16, 0.78, 39.7], [-10.26, -3.97, 39.62], [-8.16, -2.48, 38.96], [-5.59, -2.35, 38.84], [-3.6, -0.95, 38.18], [-3.15, 1.06, 38.16], [-9.13, -4.85, 37.95], [-1.22, 0.73, 37.69], [-6.84, -1.55, 37.45], [-5.17, -0.37, 37.12], [-7.18, -3.47, 36.9], [-9.25, -3.25, 36.79], [-1.63, 2.13, 36.25], [-2.69, -0.3, 36.12], [-4.63, -1.67, 35.53], [-6.69, -1.46, 35.47], [-8.71, -4.56, 35.25], [-7.03, -3.36, 34.92], [-3.1, 1.09, 34.68], [-4.74, -0.05, 34.42], [-1.17, 0.76, 34.2], [-10.27, -3.98, 34.2], [-8.3, -2.59, 33.54], [-5.65, -2.4, 33.41], [-3.68, -1.03, 32.62], [-3.23, 1.02, 32.64], [-9.05, -4.88, 32.61], [-1.26, 0.64, 32.11], [-7.0, -1.65, 32.26], [-5.34, -0.46, 31.87], [-7.19, -3.46, 31.46], [-9.18, -3.21, 31.61], [-10.91, -4.43, 31.23]], "relaxed_positions_A": [[-9.68, -1.78, 6.71], [-4.63, 1.78, 6.71], [-11.93, -3.37, 7.26], [-3.58, 0.0, 8.76], [-1.13, 1.58, 8.96], [-13.18, -1.58, 8.97], [-5.96, 3.37, 8.76], [-11.93, -3.37, 10.95], [-4.76, 1.71, 10.88], [-9.55, -1.71, 10.88], [-13.12, -1.69, 12.96], [-1.19, 1.69, 12.96], [-5.96, 3.37, 12.99], [-2.38, 3.37, 15.01], [-9.56, -1.66, 15.02], [-4.75, 1.66, 15.02], [-4.77, 6.75, 15.03], [-5.96, 3.37, 17.05], [-1.19, 1.69, 17.07], [-13.12, -1.69, 17.07], [-4.77, 1.69, 19.14], [-9.54, -1.69, 19.14], [-7.16, 0.0, 19.17], [-8.35, -3.37, 21.19], [-3.56, 5.03, 21.2], [-10.75, -5.03, 21.2], [-10.73, 0.0, 21.21], [0.0, 0.0, 23.23], [-9.54, -1.69, 23.25], [-4.77, 1.69, 23.25], [-1.2, 1.69, 25.26], [-13.09, -1.74, 25.23], [-10.73, -0.0, 25.38], [-4.77, 6.68, 27.24], [-4.58, 1.48, 27.68], [-9.62, -1.57, 27.59], [-11.89, -3.37, 27.24], [-3.0, -0.23, 29.86], [-3.98, 4.76, 29.24], [-10.43, -4.99, 29.23], [-2.52, -1.78, 6.71], [-11.78, 1.78, 6.71], [-4.77, -3.37, 7.26], [-10.74, 0.0, 8.76], [-8.29, 1.58, 8.96], [-6.03, -1.58, 8.97], [-8.35, -3.37, 8.76], [-4.77, -3.37, 10.95], [-7.15, -5.04, 10.88], [-7.16, 5.04, 10.88], [-5.96, -1.69, 12.96], [-8.35, 1.69, 12.96], [-8.35, -3.37, 12.99], [-4.77, -3.37, 15.01], [-2.4, -1.66, 15.02], [-11.91, 1.66, 15.02], [-7.16, 0.0, 15.03], [-8.35, -3.37, 17.05], [-8.35, 1.69, 17.07], [-5.96, -1.69, 17.07], [-7.16, -5.06, 19.14], [-7.15, 5.06, 19.14], [0.0, 0.0, 19.17], [-5.96, 3.37, 21.19], [-5.95, -1.71, 21.2], [-8.37, 1.71, 21.2], [-3.58, 0.0, 21.21], [-7.16, 0.0, 23.23], [-2.39, -1.69, 23.25], [-11.93, 1.69, 23.25], [-8.34, 1.7, 25.32], [-6.03, -1.63, 25.34], [-3.6, 0.0, 25.37], [-7.15, 0.1, 27.39], [-7.21, -5.0, 27.29], [-2.38, -1.75, 27.34], [-4.8, -3.33, 27.28], [-11.42, -0.1, 29.53], [-6.02, -1.7, 29.39], [-8.33, 1.96, 29.47], [-4.55, 1.6, 41.19], [-6.1, 0.49, 40.75], [-8.13, 0.75, 40.75], [-10.02, -2.27, 40.23], [-8.39, -1.12, 40.16], [-4.58, 3.26, 40.19], [-6.22, 2.1, 39.6], [-2.64, 2.95, 39.61], [-11.74, -1.8, 39.52], [-9.64, -0.32, 38.86], [-7.07, -0.18, 38.74], [-5.08, 1.22, 38.08], [-4.63, 3.22, 38.06], [-10.61, -2.69, 37.85], [-2.7, 2.9, 37.59], [-8.32, 0.61, 37.35], [-6.65, 1.8, 37.02], [-8.66, -1.3, 36.8], [-10.73, -1.09, 36.69], [-3.11, 4.3, 36.16], [-4.17, 1.87, 36.02], [-6.15, 0.46, 35.5], [-8.2, 0.7, 35.4], [-10.2, -2.4, 35.14], [-8.52, -1.21, 34.83], [-4.59, 3.26, 34.59], [-6.24, 2.09, 34.43], [-2.68, 2.92, 33.95], [-11.77, -1.81, 34.05], [-9.71, -0.35, 33.49], [-7.07, -0.21, 33.4], [-5.42, 1.02, 32.72], [-4.93, 3.04, 32.6], [-10.37, -2.51, 32.64], [-3.19, 2.59, 31.94], [-8.42, 0.5, 32.27], [-6.98, 1.66, 31.75], [-8.53, -1.26, 31.34], [-10.55, -0.95, 31.45], [-12.5, -2.28, 31.63], [-6.14, 3.85, 41.19], [-7.69, 2.74, 40.75], [-9.72, 3.0, 40.75], [-11.61, -0.02, 40.23], [-9.98, 1.13, 40.16], [-6.17, 5.51, 40.19], [-7.81, 4.35, 39.6], [-4.23, 5.19, 39.61], [-13.33, 0.45, 39.52], [-11.23, 1.93, 38.86], [-8.66, 2.07, 38.74], [-6.67, 3.47, 38.08], [-6.22, 5.47, 38.06], [-12.2, -0.44, 37.85], [-4.29, 5.15, 37.59], [-9.91, 2.86, 37.35], [-8.24, 4.05, 37.02], [-10.25, 0.94, 36.8], [-12.32, 1.16, 36.69], [-4.7, 6.55, 36.16], [-5.76, 4.12, 36.02], [-7.75, 2.71, 35.5], [-9.79, 2.96, 35.4], [-11.79, -0.15, 35.14], [-10.1, 1.05, 34.84], [-6.16, 5.52, 34.58], [-7.83, 4.35, 34.42], [-4.26, 5.15, 33.98], [-13.32, 0.45, 34.02], [-11.29, 1.9, 33.5], [-8.69, 2.06, 33.45], [-6.98, 3.26, 32.79], [-6.49, 5.27, 32.56], [-12.02, -0.22, 32.58], [-4.75, 4.9, 32.01], [-10.04, 2.81, 32.22], [-8.42, 3.82, 31.7], [-10.04, 1.08, 31.41], [-12.21, 1.22, 31.29], [-14.17, -0.08, 31.15], [-2.96, -0.65, 41.19], [-4.51, -1.75, 40.75], [-6.54, -1.5, 40.75], [-8.44, -4.52, 40.23], [-6.8, -3.37, 40.16], [-2.99, 1.01, 40.19], [-4.63, -0.15, 39.6], [-1.05, 0.7, 39.61], [-10.16, -4.05, 39.52], [-8.05, -2.56, 38.86], [-5.48, -2.43, 38.74], [-3.49, -1.03, 38.08], [-3.05, 0.97, 38.06], [-9.02, -4.93, 37.85], [-1.11, 0.65, 37.59], [-6.73, -1.63, 37.35], [-5.06, -0.45, 37.02], [-7.07, -3.55, 36.8], [-9.14, -3.33, 36.69], [-1.52, 2.05, 36.16], [-2.58, -0.38, 36.02], [-4.57, -1.78, 35.5], [-6.61, -1.54, 35.4], [-8.62, -4.65, 35.14], [-6.93, -3.46, 34.85], [-2.99, 1.02, 34.6], [-4.64, -0.16, 34.42], [-1.12, 0.68, 33.91], [-10.18, -4.08, 34.01], [-8.08, -2.61, 33.49], [-5.5, -2.45, 33.39], [-3.84, -1.29, 32.76], [-3.38, 0.79, 32.56], [-8.77, -4.84, 32.59], [-1.65, 0.26, 31.84], [-6.84, -1.71, 32.23], [-5.24, -0.59, 31.7], [-6.98, -3.44, 31.34], [-8.91, -3.18, 31.56], [-10.91, -4.61, 31.7]], "largest_force_eV_per_A": 0.077}, "notes_on_the_results": {"warnings": ["r²SCAN all but closes Sc₂Te₃'s gap, so its edges are less sure.", "The Fermi level has reached r²SCAN's own conduction band, whose carriers hold it back, so the barriers are less sure. The edges are read just behind the relaxed atoms."]}, "run_times": ["structure search with the learned potential PET-MAD and D3 (200 atoms): 404 s on 16 vCPUs (AMD EPYC).", "r²SCAN+rVV10 potentials and edges of a bulk crystal in our DFT code (20 atoms): 26 s on 16 vCPUs (Intel Xeon).", "HSE06 band edges of a bulk crystal in our DFT code (20 atoms): 36 s on 60 vCPUs (AMD EPYC).", "r²SCAN+rVV10 relaxation of a slab in our DFT code, 7 runs (80 to 200 atoms): 130 to 2,470 s each on 16 vCPUs (Intel Xeon).", "r²SCAN+rVV10 single point of a slab in our DFT code, 3 runs (200 atoms): 320 to 691 s each on 60 vCPUs (AMD EPYC, Intel Xeon).", "r²SCAN+rVV10 single point of a slab in our DFT code, 4 runs (80 to 120 atoms): 127 to 181 s each on 16 vCPUs (Intel Xeon)."]}